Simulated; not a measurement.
{"formula": "Y2Sc2Si2O", "space_group": "I4/mmm", "property": "plasma frequency and Fermi velocity", "method": {"name": "r²SCAN", "program": "The DFT code and BoltzTraP2 26.3.1", "known_error": "In our tests on 28 metals, its plasma frequencies missed the measured ones by 13% in the median and were mostly too high, most of all in the magnets Fe and FeSn, at 1.7 and 2.6 times the measured."}, "notes": ["BoltzTraP2 interpolated the bands from 161 irreducible k-points. The sums over the Fermi surface are at 300 K, without spin–orbit coupling. The plasma frequency is Drude's, unscreened. All electrons are taken to have one mean free path λ, which isn't calculated. Correlations that make electrons heavier are left out.", "These are the figures of the magnetic order that is given, and can change much with that order.", "The remaining notes are on the crystal's structure and ground state.", "r²SCAN can give a metal moments that are too large, or that the real one lacks, and can choose the wrong order."], "values": {"plasma_frequency_eV": 2.49, "rms_fermi_velocity_1e5_m_per_s": 3.59, "resistivity_times_mean_free_path_1e-16_ohm_m2": 29.8, "lowest_plasma_frequency_eV": 2.23, "highest_plasma_frequency_eV": 2.61, "resistivity_times_mean_free_path_along_best_axis_1e-16_ohm_m2": 27.4, "resistivity_times_mean_free_path_along_worst_axis_1e-16_ohm_m2": 36.3, "spin_polarisation_of_current_percent": 43}, "structure": {"cell": {"a": 4.211, "c": 15.444}, "sites": [["Y", "4e", 0, 0, 0.1741], ["Sc", "4c", 0, 0.5, 0], ["Si", "4e", 0, 0, 0.3708], ["O", "2a", 0, 0, 0]], "relaxed_in": "r²SCAN", "starting_structure": "a guess, made by putting other elements into another crystal's structure, and relaxing or resizing it with learned potentials"}, "ground_state": {"method": "r²SCAN", "program": "dft", "energy_above_hull_meV_per_atom": 0, "magnetic_order": "ferromagnetic"}, "notes_on_the_results": {"notes": ["The plasma frequency is 2.61 eV in the ab plane and 2.23 along c, with a root mean square of 2.49.", "The resistivity times λ is 27.4 × 10⁻¹⁶ Ω m² in the ab plane and 36.3 along c, with a harmonic mean of 29.8.", "The mean plasma frequency is 2.10 eV for the majority spin and 1.33 eV for the minority spin, which add in squares. In these sums the two spins have 0.23 and 0.13 states per eV and atom, with root-mean-square velocities of 3.77 and 3.24 × 10⁵ m/s. With one relaxation time, the current's spin polarisation is 43%, in favour of the majority spin."]}, "run_times": {"this_property": ["r²SCAN single point with band energies, 3 runs (7 atoms, 800 k-points, spin-polarised): from 13 s (bands at 60 k-points) to 19 s (bands at 320 k-points) on 16 vCPUs (AMD EPYC), summing to 48 s.", "BoltzTraP2, band interpolation and Boltzmann transport, 2 runs (7 atoms, 9 bands): 4 s (60 irreducible k-points) and 4 s (161 irreducible k-points) on 4 vCPUs (AMD EPYC).", "Together these used 13 vCPU-minutes."]}}